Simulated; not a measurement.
{"material": "P6₃/mcm Ti₅Si₃(10-10) on Fm-3m PbS(110)", "family": "metals on semiconductors and insulators", "design": {"substrate": "PbS", "film": "Ti5Si3", "fit": 1}, "method": "One abrupt interface between two stoichiometric slabs in vacuum, at 0 K, with the film strained to the substrate. Indices are on the axes of each space group's standard setting. Each crystal was relaxed beforehand in r²SCAN+rVV10 in VASP. The learned potential PET-MAD ranked its faces and endings, and with D3 chose the arrangement, and but for magnetic metals and some other magnets set the film's thinning and inner displacements and each slab's far face, which DFT holds as they are. r²SCAN+rVV10 in our DFT code (PAW, 480 eV, dipole correction) relaxed up to 6 Å on each side of the interface, and the same atoms of each slab alone, for up to three pairs of endings. The values are those of the pair with the highest work of separation less the cost of its two cuts, which is the potential's less what the bare slabs gain in DFT. Band edges are those of the unstrained bulk crystals in HSE06, plus any spin–orbit shift, lined up by the atoms' potentials in each slab's middle, and followed to the interface along any field there. The spin–orbit shifts of PbS are HSE06's own, on that build. They're how far the whole zone's edges move, against the mean potential, when the coupling is turned on.", "check_against_measurements": {"summary": "The barriers were compared with published measurements on 249 pairs, whatever face was measured and with a pair's two barriers related by its measured gap, and were 0.45 eV off for electrons and 0.53 for holes (root mean square), with the largest misses on wide gaps. Their differences between two substrates under one metal beat predicting none, though for electrons only narrowly without the gaps of over 5 eV, but those between two metals on one substrate didn't: they were 0.44 eV off against 0.38, though 70% of those measured at 0.2 eV or more had the right sign. The works were compared with those of 62 pairs, mostly from liquid drops on ceramics or glass and then raised by 28% (the median by which the solid metals' calculated surface energies exceed their liquids' measured surface tensions), and were 0.76 J/m² too high on average, most of all on nitrides, SiC and diamond, and their differences were worse than predicting none (1.04 against 0.54 J/m²). The dipole is unchecked. Where two metals' barriers were calculated to differ by 0.65 eV or more, the measured difference was typically a third of that, so a ranking of metals is the calculation's, and may not hold in real contacts. The 25 electron barriers that were calculated at 0.6 eV or less, with 1.5 eV or more for holes, were 0.5 eV too low on average. About a fifth of the library was added after this comparison: most of its magnets, ordered alloys and semimetals, every crystal of over 24 atoms, and those with Pr, Nd or a noble gas. Eleven electron barriers with those metals, seven of them Cr's, were then 0.77 eV off, or 0.43 without Cr on BN, which was 2.2 eV too low. Three more were stopped unfinished.", "properties": {"electron barrier": {"bar": "missed, with an error in a change of substrate of 0.63 eV, against a bar of 0.40 and 1.31 for predicting no change", "least_change_taken_as_resolved": "0.65 eV"}, "hole barrier": {"bar": "missed, with an error in a change of substrate of 0.80 eV, against a bar of 0.40 and 1.71 for predicting no change", "least_change_taken_as_resolved": "0.8 eV"}}, "failed": {"a barrier's change between two metals on one substrate": "an error of 0.44 eV, against a bar of 0.40 and 0.38 for predicting no change", "work of separation": "an error in a change of 1.04 J/m², against a bar of 0.45 and 0.54 for predicting no change"}}, "known_limit": "Against measurements of liquid metals on crystals with a gap, this method's works of separation did worse than predicting no change. They are those of ideal, clean faces, and can be many times the measured ones, above all on diamond, SiC and nitrides. Our DFT code often warns that a k-mesh, which is shifted off Γ, lacks the crystal's symmetry. For 107 bulk crystals with that warning, the HSE06 gaps were within 0.1 eV of VASP's. Its effect on the slabs is untested.", "warnings": ["Nothing tests how far the two crystals would react in time, or whether this interface could be grown. Other faces, endings or oxygen contents can give very different values."], "caution": "Some of these results are doubtful; see the notes after them.", "substrate": {"formula": "PbS", "space_group": "Fm-3m", "lattice_lengths_A": [5.944, 5.944, 5.944], "face": "(110)", "cells_in_the_ending": 1, "outer_planes_before_relaxing": "PbS, PbS at 2.1 Å", "on_the_relaxed_bare_face": "each element's outermost atom lies at a depth of 0.0 Å for Pb and 0.1 Å for S", "hse06_gap_eV": 0.3, "r2scan_rvv10_gap_without_spin_orbit_coupling_eV": 0.59, "spin_orbit_coupling_included": true, "bare_ionisation_energy_eV": 4.57, "bare_electron_affinity_eV": 4.27}, "film": {"formula": "Ti5Si3", "space_group": "P6_3/mcm", "lattice_lengths_A": [7.44, 7.44, 5.104], "face": "(10-10)", "cells_in_the_ending": 1, "outer_planes_before_relaxing": "Ti₂, Ti₂ at 0.5 Å, Si₂ at 0.9 Å, Si₂ at 2.3 Å", "on_the_relaxed_bare_face": "each element's outermost atom lies at a depth of 0.0 Å for Ti and 0.7 Å for Si", "note": "The lattice lengths are the unstrained crystal's, and the bare levels the strained film's.", "bare_work_function_eV": 3.75}, "fit": "2 cells of Ti₅Si₃(10-10) on 3 of PbS(110), with [1-210] along [1-1-2], in 75.0 Å² and 130 atoms; the film is strained by +0.9% and −2.1% in the plane and +0.8% along its normal", "values": {"electron_barrier_eV": null, "hole_barrier_eV": null, "work_of_separation_J_per_m2": 2.58, "shortest_distance_across_A": 2.35, "interface_dipole_eV": null}, "standard_errors": {"electron_barrier_eV": null, "hole_barrier_eV": null, "interface_dipole_eV": null}, "definitions": {"electron_barrier_eV": "The substrate's conduction edge less the Fermi level.", "hole_barrier_eV": "The Fermi level less the substrate's valence edge.", "work_of_separation_J_per_m2": "The energy to part the interface into two relaxed slabs, with the film still strained.", "shortest_distance_across_A": "The shortest distance between an atom of the substrate and one of the film.", "interface_dipole_eV": "How far joining raises the film's levels against the substrate's, from where a common vacuum level puts them.", "standard_errors": "Rough allowances for tied endings, a field in a slab, charge in r²SCAN's bands or a semimetal's gap on the k-mesh. They aren't statistical, and leave out the method's own error."}, "search": ["the learned potential PET-MAD, with D3's dispersion, relaxed 30 placings of 3 pairs of endings, and has a work of separation of 2.50 J/m² for this one", "PbS ends, before relaxing and in one cell of its face, in PbS, PbS at 2.1 Å", "Ti₅Si₃ ends, before relaxing and in one cell of its face, in Ti₂, Ti₂ at 0.5 Å, Si₂ at 0.9 Å, Si₂ at 2.3 Å"], "other_endings": null, "bonding": "shortest distance across 2.35 Å (Ti–S, the film's atom first); contacts within 1.17 times their covalent radii and 0.7 Å of both atoms' shortest: Ti–S 10.7 per nm² at 2.35–2.58 Å, Ti–Pb 6.7 per nm² at 2.58–2.91 Å, Si–Pb 2.7 per nm² at 2.77–2.78 Å", "structure": {"cell_A": [[4.203, 5.944, 0.0], [-8.407, 5.944, 0.0], [0.0, 0.0, 48.0]], "symbols": "Pb S Pb S Pb S Pb S Pb S Pb S Pb S Pb S Pb S Pb S Pb S Pb S Pb S Pb S Pb S Pb S Pb S Pb S Pb S Pb S Pb S Pb S Pb S Pb S Pb S Pb S Pb S Pb S Pb S Pb S Pb S Pb S Pb S Ti Ti Si Si Ti Ti Ti Ti Si Si Si Si Ti Ti Ti Ti Ti Ti Si Si Ti Ti Ti Ti Si Si Si Si Ti Ti Ti Ti Ti Ti Si Si Ti Ti Ti Ti Si Si Si Si Ti Ti Ti Ti Ti Ti Si Si Ti Ti Ti Ti Si Si Si Si Ti Ti Ti Ti", "substrate_atoms": 66, "positions_from_the_learned_potential_A": [[-4.2, 6.17, 6.79], [-4.21, 8.83, 6.87], [-2.1, 8.96, 8.71], [-2.1, 5.98, 8.64], [-4.2, 6.03, 11.01], [-4.2, 8.81, 11.04], [-2.1, 8.92, 13.04], [-2.1, 5.94, 13.04], [-4.2, 5.94, 15.14], [-4.2, 8.92, 15.14], [-2.1, 8.92, 17.24], [-2.1, 5.94, 17.24], [-4.2, 5.94, 19.34], [-4.2, 8.92, 19.34], [-2.1, 8.92, 21.44], [-2.1, 5.94, 21.44], [-4.26, 5.96, 23.59], [-4.18, 8.93, 23.71], [-2.1, 8.85, 25.77], [-2.12, 6.06, 25.56], [-2.03, 5.59, 28.08], [-4.4, 8.23, 28.35], [0.0, 0.22, 6.79], [-0.0, 2.88, 6.87], [2.1, 3.02, 8.71], [-6.3, 5.98, 8.64], [-0.0, 0.08, 11.01], [0.0, 2.87, 11.04], [2.1, 2.97, 13.04], [-6.3, 5.94, 13.04], [0.0, 0.0, 15.14], [-0.0, 2.97, 15.14], [-6.3, 8.92, 17.24], [-6.3, 5.94, 17.24], [0.0, 0.0, 19.34], [-0.0, 2.97, 19.34], [2.1, 2.97, 21.44], [-6.3, 5.94, 21.44], [-0.0, 0.02, 23.58], [0.02, 3.0, 23.68], [-6.31, 8.82, 25.72], [-6.32, 6.07, 25.5], [-6.34, 5.55, 28.24], [0.28, 2.42, 28.35], [0.0, 6.17, 6.79], [-0.0, 8.83, 6.87], [-2.1, 3.02, 8.71], [2.1, 5.98, 8.64], [-0.0, 6.03, 11.01], [0.0, 8.81, 11.04], [-2.1, 2.97, 13.04], [2.1, 5.94, 13.04], [-0.0, 5.94, 15.14], [-4.2, 2.97, 15.14], [-2.1, 2.97, 17.24], [2.1, 5.94, 17.24], [-0.0, 5.94, 19.34], [-4.2, 2.97, 19.34], [-2.1, 2.97, 21.44], [2.1, 5.94, 21.44], [0.03, 5.92, 23.57], [-4.24, 3.0, 23.84], [-2.15, 2.74, 25.78], [2.1, 6.06, 25.38], [2.22, 5.15, 28.17], [0.02, 8.29, 28.05], [-6.27, 6.06, 41.08], [-2.05, 7.57, 41.08], [-4.77, 8.19, 41.21], [-3.55, 5.45, 41.21], [-3.65, 9.77, 39.6], [-4.67, 3.87, 39.6], [-2.06, 5.33, 39.05], [-4.16, 6.82, 39.05], [-1.82, 7.9, 38.64], [-6.5, 5.74, 38.64], [-4.39, 8.72, 37.26], [-3.93, 4.91, 37.26], [0.04, 8.3, 36.86], [-2.06, 9.79, 36.85], [-2.58, 6.83, 36.36], [-5.75, 6.8, 36.36], [-4.19, 9.0, 34.71], [-4.14, 4.63, 34.73], [-6.87, 5.21, 34.75], [-1.43, 8.41, 34.72], [-5.74, 6.84, 33.2], [-2.57, 6.81, 33.12], [0.04, 8.3, 32.54], [-2.08, 9.77, 32.62], [-4.01, 4.95, 32.21], [-4.42, 8.7, 32.15], [-6.47, 5.8, 30.97], [-1.87, 7.93, 30.8], [-2.05, 5.34, 30.66], [-4.17, 6.81, 30.28], [-4.58, 3.85, 29.89], [-3.71, 9.81, 29.97], [-2.07, 3.09, 41.08], [2.15, 4.6, 41.08], [-0.56, 5.22, 41.21], [0.65, 2.47, 41.21], [0.55, 6.8, 39.6], [-0.47, 0.89, 39.6], [-6.26, 8.3, 39.05], [0.04, 3.84, 39.05], [2.38, 4.93, 38.64], [-2.3, 2.77, 38.64], [-0.18, 5.75, 37.26], [0.27, 1.94, 37.26], [-4.16, 11.28, 36.86], [2.14, 6.82, 36.85], [1.63, 3.86, 36.36], [-1.54, 3.83, 36.36], [0.02, 6.03, 34.73], [0.07, 1.67, 34.71], [-2.68, 2.26, 34.72], [2.76, 5.45, 34.74], [-1.54, 3.85, 33.13], [1.63, 3.83, 33.18], [-4.16, 11.27, 32.62], [2.17, 6.84, 32.61], [0.32, 1.96, 32.15], [-0.09, 5.7, 32.21], [-2.25, 2.76, 30.81], [2.36, 4.87, 30.93], [-6.26, 8.3, 30.19], [0.06, 3.85, 30.28], [-0.4, 0.86, 29.97], [0.5, 6.82, 29.91]], "relaxed_positions_A": [[-4.2, 6.17, 6.79], [-4.21, 8.83, 6.87], [-2.1, 8.96, 8.71], [-2.1, 5.98, 8.64], [-4.2, 6.03, 11.01], [-4.2, 8.81, 11.04], [-2.1, 8.92, 13.04], [-2.1, 5.94, 13.04], [-4.2, 5.94, 15.14], [-4.2, 8.92, 15.14], [-2.1, 8.92, 17.24], [-2.1, 5.94, 17.24], [-4.2, 5.94, 19.34], [-4.2, 8.92, 19.34], [-2.1, 8.92, 21.44], [-2.1, 5.94, 21.44], [-4.25, 5.92, 23.6], [-4.18, 8.91, 23.67], [-2.1, 8.78, 25.72], [-2.12, 5.98, 25.61], [-2.02, 5.6, 28.14], [-4.5, 8.24, 28.29], [0.0, 0.22, 6.79], [-0.0, 2.88, 6.87], [2.1, 3.02, 8.71], [-6.3, 5.98, 8.64], [-0.0, 0.08, 11.01], [0.0, 2.87, 11.04], [2.1, 2.97, 13.04], [-6.3, 5.94, 13.04], [0.0, 0.0, 15.14], [0.0, 2.97, 15.14], [-6.3, 8.92, 17.24], [-6.3, 5.94, 17.24], [0.0, 0.0, 19.34], [0.0, 2.97, 19.34], [2.1, 2.97, 21.44], [-6.3, 5.94, 21.44], [0.0, -0.0, 23.57], [0.03, 2.99, 23.63], [-6.31, 8.82, 25.69], [-6.33, 6.05, 25.51], [-6.26, 5.39, 28.16], [0.4, 2.36, 28.29], [0.0, 6.17, 6.79], [-0.0, 8.83, 6.87], [-2.1, 3.02, 8.71], [2.1, 5.98, 8.64], [-0.0, 6.03, 11.01], [0.0, 8.81, 11.04], [-2.1, 2.97, 13.04], [2.1, 5.94, 13.04], [0.0, 5.94, 15.14], [-4.2, 2.97, 15.14], [-2.1, 2.97, 17.24], [2.1, 5.94, 17.24], [0.0, 5.94, 19.34], [-4.2, 2.97, 19.34], [-2.1, 2.97, 21.44], [2.1, 5.94, 21.44], [0.01, 5.88, 23.56], [-4.23, 2.99, 23.81], [-2.16, 2.74, 25.82], [2.1, 6.05, 25.36], [2.2, 5.26, 28.12], [-0.0, 8.3, 27.96], [-6.27, 6.08, 41.07], [-2.05, 7.58, 41.08], [-4.77, 8.2, 41.2], [-3.55, 5.46, 41.2], [-3.65, 9.78, 39.6], [-4.67, 3.88, 39.59], [-2.06, 5.34, 39.04], [-4.16, 6.83, 39.04], [-1.82, 7.91, 38.64], [-6.5, 5.75, 38.63], [-4.39, 8.74, 37.26], [-3.93, 4.92, 37.26], [0.04, 8.32, 36.85], [-2.06, 9.8, 36.85], [-2.57, 6.85, 36.35], [-5.75, 6.82, 36.35], [-4.18, 9.02, 34.7], [-4.16, 4.65, 34.72], [-6.89, 5.25, 34.72], [-1.43, 8.41, 34.71], [-5.75, 6.85, 33.15], [-2.56, 6.81, 33.13], [0.03, 8.3, 32.51], [-2.08, 9.81, 32.61], [-4.02, 4.97, 32.18], [-4.38, 8.68, 32.13], [-6.47, 5.81, 30.9], [-1.92, 7.95, 30.8], [-2.04, 5.36, 30.7], [-4.17, 6.79, 30.17], [-4.55, 3.82, 29.87], [-3.77, 9.82, 29.92], [-2.07, 3.1, 41.07], [2.15, 4.61, 41.08], [-0.56, 5.23, 41.2], [0.65, 2.49, 41.2], [0.55, 6.81, 39.6], [-0.47, 0.91, 39.59], [-6.26, 8.32, 39.04], [0.04, 3.86, 39.04], [2.38, 4.94, 38.64], [-2.3, 2.78, 38.63], [-0.18, 5.76, 37.26], [0.27, 1.95, 37.26], [-4.16, 11.29, 36.85], [2.14, 6.83, 36.85], [1.63, 3.87, 36.35], [-1.54, 3.84, 36.35], [0.04, 6.04, 34.72], [0.06, 1.67, 34.7], [-2.69, 2.28, 34.71], [2.77, 5.45, 34.72], [-1.54, 3.88, 33.14], [1.65, 3.82, 33.16], [-4.17, 11.28, 32.56], [2.18, 6.84, 32.61], [0.29, 1.99, 32.13], [-0.05, 5.69, 32.17], [-2.2, 2.77, 30.82], [2.31, 4.91, 30.88], [-6.26, 8.32, 30.17], [0.04, 3.89, 30.13], [-0.41, 0.88, 29.94], [0.52, 6.86, 29.87]], "largest_force_eV_per_A": 0.075}, "notes_on_the_results": {"warnings": ["Spin–orbit coupling may close or invert PbS's gap, so its edges may be out by a few tenths of an eV.", "The Fermi level has reached r²SCAN's own conduction band, whose carriers hold it back, so the barriers are less sure. The edges are read just behind the relaxed atoms.", "The joined cell has rearranged, moving an atom of Pb in PbS by 2.3 Å, and another search could end elsewhere.", "The comparison with measurements had no search of the whole zone, and took every spin–orbit shift from r²SCAN, so it doesn't test how the edges of PbS are found here."], "why_null": "Values of electron_barrier_eV, hole_barrier_eV, interface_dipole_eV and other_endings that aren't known to be sound are left out."}, "run_times": ["structure search with the learned potential PET-MAD and D3 (130 atoms): 197 s on 16 vCPUs (Intel Xeon).", "r²SCAN+rVV10 potentials and edges of a bulk crystal in our DFT code (2 atoms): 5 s on 16 vCPUs (AMD EPYC).", "HSE06 band edges of a bulk crystal in our DFT code (2 atoms): 8 s on 16 vCPUs (AMD EPYC).", "r²SCAN+rVV10 relaxation of a slab in our DFT code, 7 runs (64 to 130 atoms): 44 to 357 s each on 16 vCPUs (AMD EPYC, Intel Xeon).", "r²SCAN+rVV10 single point of a slab in our DFT code, 3 runs (130 atoms): 187 to 510 s each on 60 vCPUs (Intel Xeon).", "r²SCAN+rVV10 single point of a slab in our DFT code, 4 runs (64 to 66 atoms): 71 to 196 s each on 16 vCPUs (AMD EPYC, Intel Xeon).", "HSE06 band edges of PbS, at listed points and over the zone, in our DFT code (2 atoms): 9 s on 16 vCPUs (AMD EPYC).", "HSE06 band edges of PbS over the zone, without and with spin–orbit coupling, each started from r²SCAN, in our DFT code (2 atoms): 54 s on 16 vCPUs (Intel Xeon)."]}